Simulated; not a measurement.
{"formula": "Au(BF4)F", "space_group": "P4/n", "property": "pair of antisites", "of": {"defect": "Au and B on each other's sites", "charge": 0}, "method": {"name": "r²SCAN supercell, relaxed in a fixed cell", "program": "dft", "known_error": "It wasn't checked against measurement; in our tests larger cells changed it by up to 0.52 eV, and may change it by more where the two atoms aren't neighbours or leave their sites."}, "notes": ["Only the neutral defect was calculated, though in a crystal with a gap a charged one may cost less.", "The values leave out spin–orbit coupling.", "The remaining notes are on the crystal's structure and ground state.", "With spin–orbit coupling a gap in r²SCAN is usually too narrow, so it needn't be nearer the real one than the gap without.", "r²SCAN can choose the wrong magnetic order, or give one to a crystal that really has none."], "caution": "The crystal's structure or ground state is in some doubt; see the notes after the results.", "values": {"energy_to_exchange_two_nearby_atoms_eV": null}, "structure": {"origin_choice": 2, "cell": {"a": 6.693, "c": 4.079}, "sites": [["Au", "2c", 0.25, 0.25, 0.1644], ["B", "2a", 0.25, 0.75, 0], ["F", "2c", 0.25, 0.25, 0.6645], ["F", "8g", 0.1017, 0.6628, 0.8034]], "relaxed_in": "r²SCAN", "starting_structure": "a guess, made by putting other elements into another crystal's structure, and relaxing or resizing it with learned potentials"}, "ground_state": {"method": "r²SCAN", "program": "dft", "energy_above_hull_meV_per_atom": 34, "magnetic_order": "antiferromagnetic"}, "notes_on_the_results": {"notes": ["Its energy isn't settled. Of the 41 atoms over 5.0 Å away, it moves 6 by more than the 0.5 Å that is allowed. The largest such move is F's 0.68 Å, so the supercell may be too small for it, or the crystal unstable. The crystal itself has a lower form, into which the defect lets it relax. With both atoms back on their own sites, the supercell of 112 atoms relaxes to 11 meV per atom under the crystal, or 1.23 eV in all. There F has moved furthest, by 0.57 Å, and to within 0.1 Å the space group is P2_1/c. In a supercell of 112 atoms that repeats every 12.5 Å, the calculation gave 3.04 eV for the exchange of Au–B (3.41 Å). The swap is set against the supercell relaxed without it, which lies 1.23 eV under the undistorted crystal. The cell's net moment changed by 1.01 μB. A lone swap's energy in this crystal may be very different, so nothing here counts as a value. A learned potential (PET-OMat) finds the crystal itself ready to distort, as DFT does, so DFT started from the undistorted crystal. Other minima weren't looked for, and one may be lower.", "The remaining notes are on the crystal's structure and ground state.", "Without a U, the gap in r²SCAN of a compound with moments on an open d shell can be several times too narrow."]}, "run_times": {"this_property": ["The learned potential PET-OMat, relaxations of a supercell with an antisite pair (112 atoms, 1 defect position): 2.8 min on 16 vCPUs (AMD EPYC).", "r²SCAN relaxation in a fixed cell, 2 runs (112 atoms, 2×2×2 k-mesh, spin-polarised): 5.3 min (12 steps) and 7.9 min (24 steps) on 16 vCPUs (AMD EPYC).", "r²SCAN single point, 6 runs (spin-polarised): from 10 s (28 atoms, 32 k-points) to 4.2 min (112 atoms, 3×3×3 k-mesh) on 16 vCPUs, summing to 11 min.", "Together these used 7.1 vCPU-hours.", "Its runs, timed or not, include those on the perfect crystal."]}}